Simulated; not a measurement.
{"formula": "Ra2ZnSb2", "space_group": "Ibam", "property": "Bader charges", "method": {"name": "r²SCAN+rVV10, with Bader's analysis of the density", "program": "our DFT code", "known_error": "In our tests on over 100 crystals, our DFT code's and VASP's mean charges of an element differed by 0.01 e in the median, and by about 0.3 e at most, in perchlorates, where our DFT code's match a calculation with all the electrons."}, "notes": ["A Bader charge is not an oxidation state: in a salt it's usually smaller, and in an alloy it also counts how the atoms share the space.", "Our own script averages the atoms' charges, and gives any maximum of the density on a bond between two like atoms of a non-metal or metalloid to those atoms.", "The values leave out spin–orbit coupling.", "The remaining notes are on the crystal's structure and ground state.", "Nearly all the compounds of Ra from which the hull is built are copies of like elements' compounds, so a missing competing phase is likelier than usual.", "Without spin–orbit coupling, a narrow gap in r²SCAN+rVV10 of a compound of Sb, Te, Hg or Tl can be too wide as well as too narrow.", "With spin–orbit coupling a gap in r²SCAN+rVV10 is usually too narrow, so it needn't be nearer the real one than the gap without."], "values": {"mean_charges_e": {"Ra": 1.33, "Zn": 0.18, "Sb": -1.42}, "mean_basin_volumes_Å3": {"Ra": 35.6, "Zn": 17.3, "Sb": 50.6}}, "structure": {"cell": {"a": 7.376, "b": 14.512, "c": 7.09}, "sites": [["Ra", "8j", 0.2006, 0.3623, 0], ["Zn", "4a", 0, 0, 0.25], ["Sb", "8j", 0.1995, 0.1077, 0]], "relaxed_in": "r²SCAN+rVV10", "starting_structure": "a guess, made by putting other elements into another crystal's structure, with its cell estimated from like compounds, by learned potentials and a fit to DFT's volumes"}, "ground_state": {"method": "r²SCAN+rVV10", "program": "our DFT code", "energy_above_hull_meV_per_atom": 0, "magnetic_order": "none"}, "run_times": {"this_property": ["Our DFT code, r²SCAN+rVV10 single point with Bader charges (10 atoms, 120 k-points): 98 s on 4 vCPUs (Intel Xeon)."]}}